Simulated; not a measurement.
{"material": "P2₁3 RuSi(110) on F-43m ZnS(110)", "family": "junctions of semiconductors and insulators", "design": {"substrate": "ZnS", "film": "RuSi", "fit": 1}, "method": "One abrupt interface between two stoichiometric slabs in vacuum, at 0 K, with the film strained to the substrate. Indices are on the axes of each space group's standard setting. Each crystal was relaxed beforehand in r²SCAN+rVV10 in VASP. The learned potential PET-MAD ranked its faces and endings, and with D3 chose the arrangement, and but for magnetic metals and some other magnets set the film's thinning and inner displacements and each slab's far face, which DFT holds as they are. r²SCAN+rVV10 in our DFT code (PAW, 480 eV, dipole correction) relaxed up to 6 Å on each side of the interface, and the same atoms of each slab alone, for up to three pairs of endings. The values are those of the pair with the highest work of separation less the cost of its two cuts, which is the potential's less what the bare slabs gain in DFT. Band edges are those of the unstrained bulk crystals in HSE06, plus any spin–orbit shift from r²SCAN in VASP, lined up by the atoms' potentials in each slab's middle, and followed to the interface along any field there.", "check_against_measurements": {"summary": "The valence offsets were compared with published measurements on 103 pairs, whatever face was measured, and the conduction offsets on 40, many of them derived from measured gaps. They were 0.91 and 0.93 eV off (root mean square). Half of the valence offsets were within 0.38 eV, but 19 missed by over 1 eV, and the worst by 3.9 eV. Sorted afterwards, those with a face that is said to be made neutral by a partly filled plane, or with a warning of a field, did no better than predicting no change, and those with a gap of over 6 eV were about 1.2 eV off. The work and the dipole are unchecked. About a fifth of the library was added after this comparison: most of its magnets, ordered alloys and semimetals, every crystal of over 24 atoms, and those with Pr, Nd or a noble gas.", "properties": {"valence offset": {"bar": "missed, with a mean error in a change of 0.92 eV, against a bar of 0.35 and 1.76 for predicting no change", "least_change_taken_as_resolved": "0.95 eV"}, "conduction offset": {"bar": "missed, with a mean error in a change of 0.70 eV, against a bar of 0.35 and 1.42 for predicting no change", "least_change_taken_as_resolved": "0.95 eV"}}}, "known_limit": "Our DFT code often warns that a k-mesh, which is shifted off Γ, lacks the crystal's symmetry. For 107 bulk crystals with that warning, the HSE06 gaps were within 0.1 eV of VASP's. Its effect on the slabs is untested.", "warnings": ["Nothing tests how far the two crystals would react in time, or whether this interface could be grown. Other faces, endings or oxygen contents can give very different values."], "caution": "Some of these results are doubtful; see the notes after them.", "substrate": {"formula": "ZnS", "space_group": "F-43m", "lattice_lengths_A": [5.37, 5.37, 5.37], "face": "(110)", "cells_in_the_ending": 1, "outer_planes_before_relaxing": "ZnS, ZnS at 1.9 Å", "on_the_relaxed_bare_face": "each element's outermost atom lies at a depth of 0.0 Å for S and 0.6 Å for Zn", "hse06_gap_eV": 3.4, "r2scan_rvv10_gap_without_spin_orbit_coupling_eV": 2.7, "spin_orbit_coupling_included": true, "bare_ionisation_energy_eV": 6.79, "bare_electron_affinity_eV": 3.39}, "film": {"formula": "RuSi", "space_group": "P2_13", "lattice_lengths_A": [4.701, 4.701, 4.701], "face": "(110)", "cells_in_the_ending": 1, "outer_planes_before_relaxing": "Si, RuSi at 0.6 Å, Ru₂ at 1.4 Å, RuSi at 2.2 Å", "on_the_relaxed_bare_face": "each element's outermost atom lies at a depth of 0.0 Å for Si and 0.6 Å for Ru", "note": "The lattice lengths are the unstrained crystal's, and the bare levels the strained film's.", "hse06_gap_eV": 0.7, "r2scan_rvv10_gap_without_spin_orbit_coupling_eV": 0.3, "spin_orbit_coupling_included": true, "bare_ionisation_energy_eV": 5.56, "bare_electron_affinity_eV": 4.86}, "fit": "2 cells of RuSi(110) on 3 of ZnS(110), with [1-10] along [1-1-2], in 61.2 Å² and 172 atoms; the film is strained by −1.1% and −1.1% in the plane and +1.0% along its normal", "values": {"valence_offset_eV": 1.57, "conduction_offset_eV": -1.14, "work_of_separation_J_per_m2": 1.18, "shortest_distance_across_A": 2.12, "interface_dipole_eV": 0.33, "alignment": "straddling (type I), with the lower conduction edge in RuSi and the higher valence edge in RuSi"}, "standard_errors": {}, "definitions": {"valence_offset_eV": "The film's valence edge less the substrate's.", "conduction_offset_eV": "The film's conduction edge less the substrate's.", "work_of_separation_J_per_m2": "The energy to part the interface into two relaxed slabs, with the film still strained.", "shortest_distance_across_A": "The shortest distance between an atom of the substrate and one of the film.", "interface_dipole_eV": "How far joining raises the film's levels against the substrate's, from where a common vacuum level puts them."}, "search": ["the learned potential PET-MAD, with D3's dispersion, relaxed 32 placings, and has a work of separation of 1.33 J/m² for this one", "ZnS ends, before relaxing and in one cell of its face, in ZnS, ZnS at 1.9 Å", "RuSi ends, before relaxing and in one cell of its face, in Si, RuSi at 0.6 Å, Ru₂ at 1.4 Å, RuSi at 2.2 Å", "RuSi is chiral, and the search may have laid it in either hand"], "other_endings": [], "bonding": "shortest distance across 2.12 Å (Si–S, the film's atom first); contacts within 1.17 times their covalent radii and 0.7 Å of both atoms' shortest: Si–S 3.3 per nm² at 2.12–2.25 Å, Ru–S 4.9 per nm² at 2.43–2.76 Å, Si–Zn 4.9 per nm² at 2.47–2.73 Å, Ru–Zn 9.8 per nm² at 2.50–3.13 Å", "structure": {"cell_A": [[3.798, 5.37, 0.0], [-7.595, 5.37, 0.0], [0.0, 0.0, 56.0]], "symbols": "Zn S Zn S Zn S Zn S Zn S Zn S Zn S Zn S Zn S Zn S Zn S Zn S Zn S Zn S Zn S Zn S Zn S Zn S Zn S Zn S Zn S Zn S Zn S Zn S Zn S Zn S Zn S Zn S Zn S Zn S Si Ru Si Ru Ru Ru Si Si Si Ru Si Ru Ru Ru Si Si Si Ru Si Ru Ru Ru Si Si Si Ru Si Ru Ru Ru Si Si Si Ru Si Ru Ru Ru Si Si Si Ru Si Ru Ru Ru Si Si Si Ru Si Ru Ru Ru Si Si Si Ru Si Ru Ru Ru Si Si Si Ru Si Ru Ru Ru Si Si Si Ru Si Ru Ru Ru Si Si Si Ru Si Ru Ru Ru Si Si Si Ru Si Ru Ru Ru Si Si Si Ru Si Ru Ru Ru Si Si Si Ru Si Ru Ru Ru Si Si", "substrate_atoms": 60, "positions_from_the_learned_potential_A": [[-1.9, 8.44, 7.93], [-3.8, 4.12, 7.37], [-3.8, 5.37, 9.31], [-1.9, 6.71, 9.41], [-1.9, 8.07, 11.31], [-3.8, 9.42, 11.27], [-3.8, 5.37, 13.19], [-1.9, 6.71, 13.19], [-1.9, 8.06, 15.08], [-3.8, 4.03, 15.08], [-3.8, 5.37, 16.98], [-1.9, 6.71, 16.98], [-1.9, 8.06, 18.88], [-3.8, 9.4, 18.88], [-3.8, 5.35, 20.78], [-1.93, 6.72, 20.81], [-1.95, 7.98, 22.79], [-3.82, 9.36, 22.77], [-3.73, 5.2, 24.5], [-1.94, 6.64, 24.68], [1.9, 3.07, 7.93], [-3.8, 9.49, 7.37], [-3.8, 10.74, 9.31], [-5.7, 6.71, 9.41], [1.9, 2.7, 11.31], [0.0, 4.05, 11.27], [-3.8, 10.74, 13.19], [-5.7, 6.71, 13.19], [1.9, 2.69, 15.08], [-3.8, 9.4, 15.08], [0.0, 0.0, 16.98], [-5.7, 6.71, 16.98], [-5.7, 8.06, 18.88], [0.0, 4.03, 18.88], [-3.8, 10.69, 20.83], [-5.72, 6.67, 20.75], [1.84, 2.75, 22.51], [0.06, 4.18, 22.7], [2.97, 4.39, 24.99], [-5.62, 6.75, 24.42], [-1.9, 3.07, 7.93], [-0.0, 4.12, 7.37], [0.0, 5.37, 9.31], [-1.9, 1.34, 9.41], [-1.9, 2.7, 11.31], [-3.8, 4.05, 11.27], [-0.0, 5.37, 13.19], [1.9, 6.71, 13.19], [-1.9, 2.69, 15.08], [-0.0, 4.03, 15.08], [-0.0, 5.37, 16.98], [1.9, 6.71, 16.98], [-1.9, 2.69, 18.88], [-3.8, 4.03, 18.88], [-0.01, 5.43, 20.74], [-1.86, 1.34, 20.75], [-1.79, 2.82, 22.51], [-3.8, 3.91, 22.6], [0.16, 5.25, 24.85], [-1.37, 1.31, 24.3], [0.69, 1.9, 48.63], [-1.53, 2.75, 48.11], [2.24, 5.72, 47.99], [-3.79, 9.33, 47.37], [0.93, 3.86, 47.23], [0.28, 1.2, 46.4], [-5.03, 7.42, 46.66], [-2.1, 2.04, 45.88], [2.58, 4.66, 45.42], [0.33, 5.36, 44.83], [0.38, 3.0, 44.83], [-5.79, 6.62, 44.02], [-1.05, 1.23, 43.92], [2.19, 3.92, 43.14], [-3.17, 10.09, 43.15], [-0.25, 4.7, 42.57], [0.7, 2.01, 42.06], [-1.55, 2.66, 41.48], [2.24, 5.66, 41.48], [-3.9, 9.3, 40.68], [0.84, 3.92, 40.6], [0.29, 1.24, 39.79], [-5.07, 7.4, 39.79], [-2.15, 2.02, 39.22], [2.59, 4.7, 38.7], [0.35, 5.34, 38.13], [0.34, 2.98, 38.12], [-5.8, 6.61, 37.32], [-1.06, 1.24, 37.24], [2.19, 3.92, 36.43], [-3.17, 10.09, 36.44], [-0.25, 4.7, 35.86], [0.7, 2.01, 35.34], [-1.55, 2.66, 34.77], [2.24, 5.66, 34.77], [-3.9, 9.3, 33.96], [0.84, 3.92, 33.88], [0.29, 1.24, 33.07], [-5.07, 7.4, 33.08], [-2.15, 2.02, 32.5], [2.59, 4.7, 31.99], [0.35, 5.34, 31.41], [0.34, 2.98, 31.41], [-5.79, 6.63, 30.65], [-1.05, 1.22, 30.55], [2.18, 3.91, 29.72], [-3.19, 10.11, 29.75], [-0.18, 4.69, 29.14], [0.78, 2.0, 28.59], [-1.44, 2.6, 28.1], [2.23, 5.61, 27.95], [-3.82, 9.29, 27.3], [0.88, 3.85, 27.05], [0.36, 1.19, 26.19], [-5.03, 7.46, 26.47], [-2.32, 2.13, 26.0], [-3.11, 4.58, 48.63], [-5.33, 5.44, 48.11], [-1.56, 8.41, 47.99], [0.01, 6.64, 47.37], [-2.87, 6.55, 47.23], [-3.52, 3.88, 46.4], [-1.24, 4.73, 46.66], [-5.9, 4.73, 45.88], [-1.22, 7.34, 45.42], [-3.46, 8.05, 44.83], [-3.42, 5.69, 44.83], [-1.99, 3.93, 44.02], [-4.84, 3.92, 43.92], [-1.6, 6.61, 43.14], [0.62, 7.4, 43.15], [-4.05, 7.39, 42.57], [-3.1, 4.7, 42.06], [-5.35, 5.34, 41.48], [-1.56, 8.35, 41.48], [-0.1, 6.61, 40.68], [-2.96, 6.61, 40.6], [-3.5, 3.92, 39.79], [-1.28, 4.72, 39.79], [-5.95, 4.7, 39.22], [-1.2, 7.38, 38.7], [-3.45, 8.03, 38.13], [-3.46, 5.66, 38.12], [-2.0, 3.93, 37.32], [-4.86, 3.92, 37.24], [-1.6, 6.61, 36.43], [0.62, 7.4, 36.44], [-4.05, 7.39, 35.86], [-3.1, 4.7, 35.34], [-5.35, 5.34, 34.77], [-1.56, 8.35, 34.77], [-0.1, 6.61, 33.96], [-2.96, 6.61, 33.88], [-3.5, 3.92, 33.07], [-1.28, 4.72, 33.08], [-5.95, 4.7, 32.5], [-1.2, 7.38, 31.99], [-3.45, 8.03, 31.41], [-3.46, 5.66, 31.41], [-1.98, 3.9, 30.61], [-4.86, 3.92, 30.52], [-1.66, 6.59, 29.76], [0.62, 7.35, 29.71], [-4.01, 7.42, 29.12], [-3.14, 4.79, 28.77], [-5.36, 5.47, 28.13], [-1.59, 8.34, 28.08], [-0.06, 6.54, 27.44], [-2.88, 6.54, 27.1], [-3.62, 3.88, 26.63], [-1.36, 4.62, 26.74], [-5.82, 4.56, 26.0]], "relaxed_positions_A": [[-1.9, 8.44, 7.93], [-3.8, 4.12, 7.37], [-3.8, 5.37, 9.31], [-1.9, 6.71, 9.41], [-1.9, 8.07, 11.31], [-3.8, 9.42, 11.27], [-3.8, 5.37, 13.19], [-1.9, 6.71, 13.19], [-1.9, 8.06, 15.08], [-3.8, 4.03, 15.08], [-3.8, 5.37, 16.98], [-1.9, 6.71, 16.98], [-1.9, 8.06, 18.88], [-3.8, 9.4, 18.88], [-3.79, 5.36, 20.77], [-1.92, 6.71, 20.78], [-1.94, 7.97, 22.75], [-3.8, 9.36, 22.75], [-3.71, 5.17, 24.48], [-1.94, 6.64, 24.61], [1.9, 3.07, 7.93], [-3.8, 9.49, 7.37], [-3.8, 10.74, 9.31], [-5.7, 6.71, 9.41], [1.9, 2.7, 11.31], [0.0, 4.05, 11.27], [-3.8, 10.74, 13.19], [-5.7, 6.71, 13.19], [1.9, 2.69, 15.08], [-3.8, 9.4, 15.08], [0.0, 0.0, 16.98], [-5.7, 6.71, 16.98], [-5.7, 8.06, 18.88], [0.0, 4.03, 18.88], [-3.8, 10.7, 20.82], [-5.71, 6.69, 20.76], [1.84, 2.76, 22.55], [0.05, 4.18, 22.73], [3.07, 4.35, 25.0], [-5.59, 6.75, 24.44], [-1.9, 3.07, 7.93], [-0.0, 4.12, 7.37], [0.0, 5.37, 9.31], [-1.9, 1.34, 9.41], [-1.9, 2.7, 11.31], [-3.8, 4.05, 11.27], [0.0, 5.37, 13.19], [1.9, 6.71, 13.19], [-1.9, 2.69, 15.08], [0.0, 4.03, 15.08], [0.0, 5.37, 16.98], [1.9, 6.71, 16.98], [-1.9, 2.69, 18.88], [-3.8, 4.03, 18.88], [-0.0, 5.42, 20.76], [-1.86, 1.34, 20.76], [-1.79, 2.81, 22.54], [-3.8, 3.91, 22.56], [0.17, 5.27, 24.89], [-1.37, 1.27, 24.35], [0.68, 1.89, 48.7], [-1.54, 2.75, 48.18], [2.23, 5.72, 48.05], [-3.8, 9.32, 47.44], [0.92, 3.86, 47.29], [0.27, 1.19, 46.47], [-5.04, 7.42, 46.73], [-2.11, 2.04, 45.95], [2.57, 4.65, 45.49], [0.32, 5.36, 44.9], [0.36, 3.0, 44.9], [-5.8, 6.61, 44.08], [-1.06, 1.23, 43.99], [2.18, 3.92, 43.21], [-3.19, 10.08, 43.21], [-0.26, 4.7, 42.64], [0.68, 2.01, 42.12], [-1.56, 2.65, 41.55], [2.23, 5.66, 41.54], [-3.91, 9.29, 40.74], [0.83, 3.92, 40.66], [0.28, 1.23, 39.85], [-5.08, 7.4, 39.86], [-2.16, 2.01, 39.28], [2.58, 4.69, 38.77], [0.34, 5.34, 38.19], [0.33, 2.97, 38.19], [-5.81, 6.61, 37.38], [-1.07, 1.23, 37.31], [2.18, 3.92, 36.5], [-3.19, 10.08, 36.5], [-0.26, 4.7, 35.93], [0.68, 2.01, 35.41], [-1.56, 2.65, 34.84], [2.23, 5.66, 34.83], [-3.91, 9.29, 34.03], [0.83, 3.92, 33.95], [0.28, 1.23, 33.14], [-5.08, 7.4, 33.14], [-2.16, 2.01, 32.57], [2.58, 4.69, 32.05], [0.34, 5.34, 31.48], [0.33, 2.97, 31.47], [-5.81, 6.63, 30.7], [-1.06, 1.22, 30.63], [2.17, 3.92, 29.8], [-3.2, 10.09, 29.81], [-0.2, 4.71, 29.18], [0.76, 1.99, 28.64], [-1.46, 2.59, 28.17], [2.23, 5.6, 28.02], [-3.85, 9.29, 27.37], [0.85, 3.84, 27.14], [0.39, 1.16, 26.25], [-5.03, 7.46, 26.5], [-2.36, 2.15, 26.01], [-3.12, 4.58, 48.7], [-5.34, 5.43, 48.18], [-1.57, 8.4, 48.05], [-0.0, 6.64, 47.44], [-2.88, 6.54, 47.29], [-3.53, 3.88, 46.47], [-1.25, 4.73, 46.73], [-5.91, 4.73, 45.95], [-1.23, 7.34, 45.49], [-3.47, 8.04, 44.9], [-3.43, 5.68, 44.9], [-2.0, 3.93, 44.08], [-4.86, 3.91, 43.99], [-1.62, 6.6, 43.21], [0.61, 7.4, 43.21], [-4.06, 7.38, 42.64], [-3.11, 4.69, 42.12], [-5.36, 5.34, 41.55], [-1.57, 8.35, 41.54], [-0.12, 6.61, 40.74], [-2.97, 6.61, 40.66], [-3.51, 3.92, 39.85], [-1.29, 4.71, 39.86], [-5.96, 4.7, 39.28], [-1.21, 7.38, 38.77], [-3.46, 8.02, 38.19], [-3.47, 5.66, 38.19], [-2.01, 3.92, 37.38], [-4.87, 3.92, 37.31], [-1.62, 6.6, 36.5], [0.61, 7.4, 36.5], [-4.06, 7.38, 35.93], [-3.11, 4.69, 35.41], [-5.36, 5.34, 34.84], [-1.57, 8.35, 34.83], [-0.12, 6.61, 34.03], [-2.97, 6.61, 33.95], [-3.51, 3.92, 33.14], [-1.29, 4.71, 33.14], [-5.96, 4.7, 32.57], [-1.21, 7.38, 32.05], [-3.46, 8.02, 31.48], [-3.47, 5.66, 31.47], [-2.0, 3.9, 30.67], [-4.86, 3.92, 30.61], [-1.65, 6.59, 29.85], [0.62, 7.34, 29.76], [-4.03, 7.42, 29.18], [-3.13, 4.78, 28.8], [-5.37, 5.42, 28.21], [-1.57, 8.32, 28.11], [-0.04, 6.54, 27.49], [-2.89, 6.57, 27.2], [-3.6, 3.91, 26.66], [-1.36, 4.62, 26.72], [-5.81, 4.51, 26.05]], "largest_force_eV_per_A": 0.068}, "notes_on_the_results": {"warnings": ["Alone, the slab of RuSi has states deep in its gap, as a face that isn't fully reconstructed does. Its bare levels, the dipole and the work may therefore be far from a real surface's, and so may the line-up where the crystals hardly bond.", "The joined cell has next to no gap in r²SCAN, so the offsets depend on how the states there are filled.", "The joined cell has rearranged, moving an atom of Zn in ZnS by 1.3 Å, and another search could end elsewhere."]}, "run_times": ["structure search with the learned potential PET-MAD and D3 (172 atoms): 306 s on 16 vCPUs (AMD EPYC).", "r²SCAN+rVV10 potentials and edges of a bulk crystal in our DFT code, 2 runs (2 to 8 atoms): 4 to 6 s each on 16 vCPUs (AMD EPYC).", "HSE06 band edges of a bulk crystal in our DFT code, 2 runs (2 to 8 atoms): 9 s each on 16 vCPUs (AMD EPYC, Intel Xeon).", "r²SCAN+rVV10 relaxation of a slab in our DFT code, 3 runs (60 to 172 atoms): 45 to 906 s each on 16 vCPUs (AMD EPYC, Intel Xeon).", "r²SCAN+rVV10 single point of a slab in our DFT code, 3 runs (60 to 172 atoms): 17 to 249 s each on 16 vCPUs (AMD EPYC, Intel Xeon)."]}